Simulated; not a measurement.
{"formula": "Cs2Rb3AtO6", "space_group": "C2/m", "property": "effective masses", "method": {"name": "r²SCAN without spin–orbit coupling or phonons, as the bare bands' conductivity masses, averaged over each edge's carriers at 300 K", "program": "The DFT code and BoltzTraP2 26.3.1"}, "notes": ["A carrier's mass is the harmonic mean over directions.", "The distance to the next band is the least at one k-point, among the states within 0.1 eV of the edge.", "Spin–orbit coupling on its heavy atoms can change the masses markedly.", "Coordinates of k are in the reciprocal axes of the conventional cell.", "The remaining notes are on the crystal's structure and ground state.", "Nearly all the compounds of At from which the hull is built are copies of like elements' compounds, so a missing competing phase is likelier than usual.", "Spin–orbit coupling, left out unless a result names it, is strong in At. In our r²SCAN tests it raised four astatides' formation energies by 0.2 eV per At atom, lowered KAtF₄'s by as much, and narrowed the astatides' gaps by up to 0.9 eV.", "The gap in r²SCAN is typically 20 to 30% too narrow, by our tests."], "caution": "Some of these results are doubtful; see the notes after them.", "structure": {"cell": {"a": 6.894, "b": 11.811, "c": 6.851, "beta": 112.02}, "sites": [["Cs", "4g", 0, 0.3232, 0], ["Rb", "2a", 0, 0, 0], ["Rb", "4h", 0, 0.1653, 0.5], ["At", "2d", 0, 0.5, 0.5], ["O", "4i", 0.3289, 0, 0.6841], ["O", "8j", 0.1886, 0.3789, 0.6853]], "relaxed_in": "r²SCAN", "starting_structure": "a guess, made by putting other elements into another crystal's structure, with its cell estimated from like compounds, by learned potentials and a fit to DFT's volumes"}, "values": {"electron_mass_mₑ": 0.79, "electron_masses_by_direction_mₑ": {"at 3° from the normal to the ab plane": 0.7, "along b": 0.83, "at 3° from a": 0.85}, "electron_density_of_states_mass_mₑ": 0.74, "effective_density_of_conduction_states_at_300_K_per_cm3": 1.6e+19, "conduction_bottom_at": "Γ", "distance_to_the_next_conduction_band_eV": 2.92, "hole_mass_mₑ": 8.7, "hole_masses_by_direction_mₑ": {"at 3° from [101]": 6.0, "at 3° from [10−1]": 7.8, "along b": 20}, "hole_density_of_states_mass_mₑ": 17, "effective_density_of_valence_states_at_300_K_per_cm3": 1.7e+21, "valence_top_at": "zone-boundary point k = (0, 0, 0.5)", "distance_to_the_next_valence_band_eV": 0.0}, "ground_state": {"method": "r²SCAN", "program": "dft", "energy_above_hull_meV_per_atom": 0, "magnetic_order": "none"}, "notes_on_the_results": {"notes": ["The valence band comes within 0.02 eV of its top at Γ too.", "The gap of these bands, 1.57 eV, is well under HSE06's with spin–orbit coupling, 2.65, so their edges may be other states than the real ones, or have other shapes."], "on_the_method": {"known_error": "We have no test on bands as narrow as its holes', whose masses depend strongly on the functional, and whose real carriers often hop as small polarons."}}, "run_times": {"this_property": ["r²SCAN single point with band energies, 5 runs (12 atoms, 32 k-points): from 11 s (bands at 68 k-points) to 19 s (bands at 320 k-points) on 16 vCPUs, summing to 76 s.", "r²SCAN single point with band energies (12 atoms, 32 k-points, bands at 1 k-point): 13 s on 4 vCPUs (Intel Xeon).", "BoltzTraP2, band interpolation and Boltzmann transport (12 atoms, 5 bands, 492 irreducible k-points): 8 s on 4 vCPUs (AMD EPYC).", "Together these used 22 vCPU-minutes."]}}